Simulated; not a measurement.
{"formula": "SrBi3", "space_group": "C2/m", "property": "plasma frequency and Fermi velocity", "method": {"name": "r²SCAN+rVV10", "program": "The DFT code and BoltzTraP2 26.3.1", "known_error": "In our tests on 28 metals, its plasma frequencies missed the measured ones by 13% in the median and were mostly too high, most of all in the magnets Fe and FeSn, at 1.7 and 2.6 times the measured."}, "notes": ["BoltzTraP2 interpolated the bands from 226 irreducible k-points. The sums over the Fermi surface are at 300 K, without spin–orbit coupling. The plasma frequency is Drude's, unscreened. All electrons are taken to have one mean free path λ, which isn't calculated. Correlations that make electrons heavier are left out."], "values": {"plasma_frequency_eV": 2.98, "rms_fermi_velocity_1e5_m_per_s": 6.97, "resistivity_times_mean_free_path_1e-16_ohm_m2": 41.7, "lowest_plasma_frequency_eV": 1.75, "highest_plasma_frequency_eV": 3.61, "resistivity_times_mean_free_path_along_best_axis_1e-16_ohm_m2": 29.9, "resistivity_times_mean_free_path_along_worst_axis_1e-16_ohm_m2": 97.2}, "structure": {"cell": {"a": 10.611, "b": 8.59, "c": 6.537, "beta": 111.62}, "sites": [["Sr", "4i", 0.1626, 0, 0.2998], ["Bi", "4i", 0.4685, 0, 0.7571], ["Bi", "8j", 0.1376, 0.208, 0.778]], "relaxed_in": "r²SCAN+rVV10", "starting_structure": "a guess, made by putting other elements into a structure that a learned potential had relaxed, and scaling its cell"}, "ground_state": {"method": "r²SCAN+rVV10", "program": "dft", "energy_above_hull_meV_per_atom": 39, "magnetic_order": "none"}, "notes_on_the_results": {"notes": ["The plasma frequency is 3.61 eV along b, 3.24 at 19° from [101] and 1.75 at 9° from [10−1], with a root mean square of 2.98. On their own k-mesh, these sums have 0.24 states per eV and atom at the Fermi level.", "The resistivity times λ is 29.9 × 10⁻¹⁶ Ω m² along b, 35.4 at 20° from [101] and 97.2 at 9° from [10−1], with a harmonic mean of 41.7."]}, "run_times": {"this_property": ["r²SCAN+rVV10 single point with band energies, 3 runs (8 atoms, 175 k-points): from 16 s (bands at 226 k-points) to 21 s (bands at 320 k-points) on 16 vCPUs (Intel Xeon), summing to 56 s.", "BoltzTraP2, band interpolation and Boltzmann transport, 2 runs (8 atoms, 4 bands): 5 s (89 irreducible k-points) and 5 s (226 irreducible k-points) on 4 vCPUs (Intel Xeon).", "Together these used 16 vCPU-minutes."]}}